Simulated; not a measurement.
{"formula": "ZrCrSi", "space_group": "P4/nmm", "property": "magnetic ground state among collinear orders", "method": {"name": "r²SCAN", "program": "dft", "known_error": "On metals of V to Ni other than oxides and halides in our tests, it told rightly whether a magnet has a net moment or is an antiferromagnet in 82 of 96, made strong magnets' net moments 14% too large on average, and gave moments to 13 of 22 that have no magnetic order. Its competing phases and elements may have used any of our builds. Put on one zero, their energies agreed within 0.13 meV per atom in nine of ten, but about one magnetic run in fifty ended in another state."}, "notes": ["The moments are spins alone, and a site's is that within a sphere whose radius is about 0.4 of its atom's shortest bond.", "Plain r²SCAN's moments in the antiferromagnetic metals that we tested were about right where the measured ones are large, but 1 to 2 μB too high where those are about 2 μB or less. Plain r²SCAN also gives moments, small or large, to many metals that have no magnetic order.", "r²SCAN's large moments on Cr made several metals' volumes over 5% too large in our tests."], "caution": "Some of these results are doubtful; see the notes after them.", "values": {"magnetic_order": "antiferromagnetic", "kind_of_order_is_decided_in_this_method": true, "net_moment_μB_per_formula_unit": 0.0, "site_moments_μB": {"Cr": [2.88, -2.88]}, "list_of_orders": [{"order": "the ground state's order (spins opposed in all of the Cr–Cr pairs at 2.65 Å and all at 7.06 Å)", "energy_meV_per_magnetic_atom": -487}, {"order": "spins opposed in all of the Cr–Cr pairs at 2.65 Å and none at 7.06 Å", "energy_meV_per_magnetic_atom": -430}, {"order": "spins opposed in half of the Cr–Cr pairs at 2.65 Å and all at 7.06 Å", "energy_meV_per_magnetic_atom": -169}, {"order": "spins opposed in half of the Cr–Cr pairs at 2.65 Å and none at 7.06 Å", "energy_meV_per_magnetic_atom": -134}, {"order": "parallel spins", "energy_meV_per_magnetic_atom": 0}]}, "structure": {"origin_choice": 2, "cell": {"a": 3.753, "c": 7.061}, "sites": [["Zr", "2c", 0.25, 0.25, 0.3541], ["Cr", "2a", 0.75, 0.25, 0], ["Si", "2c", 0.25, 0.25, 0.7515]], "relaxed_in": "r²SCAN", "starting_structure": "a guess, made by putting other elements into another crystal's structure, and relaxing or resizing it with learned potentials"}, "ground_state": {"method": "r²SCAN", "program": "dft", "energy_above_hull_meV_per_atom": 0}, "notes_on_the_results": {"notes": ["By their coarse meshes of k-points, the list's energies can be several meV off.", "Spins are opposed in all of the Cr–Cr pairs at 2.65 Å and in none at 3.75 Å.", "This is the lowest state found from 22 collinear starts. The list's distances and energies, per Cr, are from rougher runs with fewer k-points, on one structure close to the final one. With the two compared states relaxed and with the full k-points, this state lies 412 meV per Cr below parallel spins. The list leaves out further states, from −47 up."]}}